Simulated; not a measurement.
{"formula": "RaGeO3", "space_group": "P2_12_12_1", "property": "orbital make-up of the electronic states", "method": {"name": "r²SCAN, with Löwdin's projections of the states", "program": "our DFT code", "known_error": "In our tests on 61 crystals, our DFT code and VASP agreed within 0.05 eV on a centre and 1 point on a share nine times in ten, but another choice of orbitals often changes a share by 10 to 60% of itself, and typically moves a centre by 0.1 eV, or by 0.3 for an early metal's d and 0.7 for a metal's p."}, "notes": ["Our DFT code projects the states on free atoms' orbitals, made orthogonal by Löwdin's method, and our own script averages over energy, so counts and shares are approximate.", "A shell's centre is the mean energy of the middle 80% of its filled states, over all its element's atoms, and its marks are the means around their 10% and 90% points. Its count includes its share of the bonds, so a formally empty shell has one too.", "What a shell has below the lowest energy that is counted, as in the 2s bands of N, O and F, is left out, so its count can be short.", "Energies are from the valence-band top, and states are counted down to −12 eV, or −17 for Ge 4s. A shell may have gaps between its marks, so its centre is a mean and needn't be a level. Weight in a distant band can pull a mark far out, and the centre too.", "The shares of the highest filled and the lowest empty state are means over any states that are degenerate with them. Those within 0.3 eV can differ, since a flatter band nearby can outweigh that state.", "The empty d shell of Ra is projected on for the shares, and not for the counts.", "The d shell of Ra is wide enough to take in part of the neighbours' states, so its weight in the filled states can be too high.", "The values leave out spin–orbit coupling.", "The remaining notes are on the crystal's structure and ground state.", "Nearly all the compounds of Ra from which the hull is built are copies of like elements' compounds, so a missing competing phase is likelier than usual.", "The gap in r²SCAN is typically 20 to 30% too narrow, by our tests."], "caution": "Some of these results are doubtful; see the notes after them.", "structure": {"cell": {"a": 4.729, "b": 5.856, "c": 13.112}, "sites": [["Ra", "4a", 0.227, 0.1858, 0.3594], ["Ge", "4a", 0.1754, 0.8033, 0.5745], ["O", "4a", 0.2005, 0.2861, 0.951], ["O", "4a", 0.2427, 0.6124, 0.6713], ["O", "4a", 0.2396, 0.091, 0.5905]], "relaxed_in": "r²SCAN", "starting_structure": "a guess, made by putting other elements into another crystal's structure, with its cell estimated from like compounds, by learned potentials and a fit to DFT's volumes"}, "values": {"filled_shells": {"Ge 4s": {"electrons_per_atom": 0.6, "centre_eV": -6.39, "lower_mark_eV": -9.8, "upper_mark_eV": -3.9}, "Ge 4p": {"electrons_per_atom": 1.0, "centre_eV": -3.33, "lower_mark_eV": -6.3, "upper_mark_eV": -1.5}, "O 2p": {"electrons_per_atom": 5.1, "centre_eV": -1.54, "lower_mark_eV": -5.0, "upper_mark_eV": -0.2}}, "shares_within_0.3_eV_of_the_valence_band_top_percent": {"O 2p": 93, "Ra 6d": 2, "the rest": 5}, "shares_within_0.3_eV_of_the_conduction_band_bottom_percent": {"O 2p": 11, "Ge 4s": 11, "Ra 6d": 1, "the rest": 78}, "shares_of_the_highest_filled_state_percent": {"O 2p": 96, "the rest": 4}, "shares_of_the_lowest_empty_state_percent": {"Ge 4s": 10, "O 2p": 8, "the rest": 82}}, "ground_state": {"method": "r²SCAN", "program": "our DFT code", "energy_above_hull_meV_per_atom": 5, "magnetic_order": "none"}, "notes_on_the_results": {"notes": ["The rest of the states lies in shells that aren't named, such as most elements' outer s, or in no orbital, as between the atoms. At the conduction-band bottom it is so large that the named shells are a poor description. Most metals' empty p shells aren't projected on, so their neighbours' counts and shares take in part of that weight.", "The remaining notes are on the crystal's structure and ground state.", "The crystal lies 5 meV per atom above another structure of this formula, one built by analogy with a form of BaGeO₃, in space group C2/c."]}, "run_times": {"this_property": ["Our DFT code, r²SCAN single point with density of states, 2 runs (20 atoms, 90 k-points, 600-point k-mesh for the density of states): 2.1 to 2.4 min each on 16 vCPUs (Intel Xeon).", "Of these, the runs added for the analysis of the shells (methods run: r²SCAN) used 39 vCPU-minutes.", "Of these, the runs added for the analysis of the band edges (methods run: r²SCAN) used 33 vCPU-minutes.", "A calculation may also rest on runs that weren't added for it."]}}